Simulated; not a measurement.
{"interface": "coincidence interface of RuAl(110) with Ta-terminated WC-type TaN(0001)", "series": ["Clean interfaces of RuAl(110) with liners and caps", "Clean interfaces of conductors with Ta-terminated WC-type TaN(0001)"], "method": "Plane-wave PAW r²SCAN in our DFT code, at 0 K, with a smooth cutoff centred on 510 eV. The cell is a superlattice of 284 atoms and 151 Å², with no vacuum. The wire, RuAl, has its own lattice, and its partner is strained to fit. The atoms and the period were relaxed with 3×2 k-points in the plane and 0.25 eV of Gaussian smearing. The works are from single points with 4×3 k-points and 0.2 eV, extrapolated to no smearing, each with a search for lower electronic states, magnetic ones included. The superlattice's k-points are staggered along z on purpose, for which our DFT code can warn of an asymmetric mesh. A parted cell has 13 Å of vacuum and a dipole correction, and was shaken and relaxed, with the atoms at the superlattice's second interface held. No reconstruction of a bare face was searched for. r²SCAN+rVV10, PBEsol and RPBE are single points on those structures, scaled to their own volumes of RuAl.", "search": "The learned potentials PET-MAD-XS and PET-MAD proposed forms of a slab, in three independent searches. They made 88 relaxations and 160 short anneals, over translations of one crystal and over the number of RuAl formula units at the interface. DFT's low forms then had 4 anneals of 20 ps on another learned potential. The orientation and the partner's termination were chosen, and not searched. The interface was kept sharp, so mixing and reaction weren't tried. The wire's termination was chosen too, and it kept its formula, though a real interface may be richer in one of its elements. r²SCAN relaxed 4 of the forms. The lowest (on the finer mesh, where several were close), or a more symmetric one within 0.03 eV of it, was closed into the superlattice, whose second interface is as cut. That was relaxed again when shaken. Nothing there was over 0.05 eV lower.", "known_errors": "On the same structures of nine interfaces with small repeats and no magnetic metal, two of them with compound wires, VASP's r²SCAN (with rVV10 for one), on other k-points, gave works of separation within 0.05 J/m², and within 1.4%, of our DFT code's. In 12 interfaces with elemental wires that were drawn at random, and in five on SiO2, further anneals of twice the length, from another seed, found no form over 0.05 eV lower. No conductor's thickness was tested. A real liner is often amorphous, off its formula, oxidised or mixed with the wire, and a small cell has no widely spaced misfit dislocations.", "lab_check": "This sort missed its lab check, of works of adhesion. Differences between pairs were off by 1.35 J/m², or 143% of their measured size. Ours was the weakest of the one to three interfaces that we calculated for a pair. Those are at 0 K, and their bare faces can be far more reactive than real ones, while most measurements were made hot.", "works": {"about": "The work of adhesion parts the two materials, and leaves a perfect face of RuAl. It's also the work of separation. The last work parts the wire itself, and leaves its 24 nearest atoms in the cell on the partner, in the nearest minimum.", "work_of_adhesion_J_m2": {"r²SCAN": 5.07, "r²SCAN+rVV10": 5.66, "PBEsol": 5.19, "RPBE": 4.38}, "work_of_parting_within_the_wire_J_m2": {"r²SCAN": 4.23, "r²SCAN+rVV10": 4.79, "PBEsol": 4.36, "RPBE": 3.54}, "weaker_cut_by_the_works_of_separation_and_of_parting": {"within the wire": ["r²SCAN", "r²SCAN+rVV10", "PBEsol", "RPBE"]}}, "r²SCAN": {"surface_cells_of_wire_and_partner": [6, 10], "angle_between_their_shortest_lattice_vectors_deg": 24.7, "wire_strain_percent": 0, "partner_principal_strains_percent": [1.6, -0.5], "wire_thickness_A": 13.0, "partner_thickness_A": 11.1, "wire_atoms_in_a_full_layer": 24, "wire_atoms_added_at_the_interface": 0, "wires_outer_layers": [{"atoms": 24, "spacing_from_the_partners_first_layer_A": 2.37}], "pairs_across_the_interface": {"Al-N": {"shortest_A": 3.94}, "Al-Ta": {"shortest_A": 2.65, "within_3.49_A": {"pairs_per_nm2": 17.2, "mean_A": 2.93}}, "Ru-N": {"shortest_A": 3.7}, "Ru-Ta": {"shortest_A": 2.45, "within_3.79_A": {"pairs_per_nm2": 31.8, "mean_A": 3.04}}}, "layers": {"the wire's first layer": {"Al": {"atoms": 12, "bader_charge_e": 1.86, "range_of_heights_A": 0.27}, "Ru": {"atoms": 12, "bader_charge_e": -1.9, "range_of_heights_A": 0.13}}, "the partner's first layer": {"Ta": {"atoms": 20, "bader_charge_e": 1.06, "range_of_heights_A": 0.07}}, "the wire's middle": {"Al": {"atoms": 24, "bader_charge_e": 2.12}, "Ru": {"atoms": 24, "bader_charge_e": -2.14}}, "the partner's middle": {"N": {"atoms": 20, "bader_charge_e": -1.67}, "Ta": {"atoms": 40, "bader_charge_e": 1.68}}}, "work_functions_of_the_bare_faces_eV": {"wire": 4.78, "partner, as strained": 5.1}, "sum_of_the_sizes_of_the_atoms_moments_muB": {"joined": 0.0, "parted between the materials": 10.9, "parted within the wire": 4.6}, "with_more_or_fewer_of_the_wires_atoms": {"about": "These are on the relaxations' mesh, with atoms taken from or given to bulk RuAl. The search's slabs have only about 8 Å of the wire, with a free face, and could slide and rebuild.", "lowest_slab_found_by_atoms_added_eV": {"-2": 2.52, "0": 0.0, "+2": 6.48}}}, "structure": {"about": "The superlattice's repeat, relaxed in r²SCAN, in Å. The interface is at z = 12.01, with the wire below it, and x is the wire's [001].", "cell": [[2.983, 4.218, 0.0], [-11.931, 8.436, 0.0], [0.605, -0.431, 24.019]], "atoms": ["Ru -9.371 7.977 0.029", "Ru 2.674 3.873 0.046", "Ru -0.198 3.877 0.050", "Ru -6.536 7.944 0.085", "Ru -3.021 3.960 0.136", "Al -7.869 5.762 0.229", "Al -1.648 6.105 0.280", "Al 1.196 1.733 0.281", "Al -4.742 5.963 0.293", "Al -7.832 10.123 0.498", "Al -1.744 1.773 0.514", "Al -4.774 8.024 2.267", "Ru -6.281 5.934 2.282", "Al -4.739 3.882 2.288", "Ru -3.242 5.974 2.319", "Al -10.755 8.018 2.333", "Ru -6.263 10.117 2.335", "Al 1.210 3.880 2.356", "Al -7.817 8.031 2.362", "Ru -0.288 5.990 2.385", "Al -1.719 3.863 2.389", "Ru -9.308 10.165 2.391", "Ru -0.244 1.740 2.411", "Ru -6.251 8.038 4.409", "Ru -3.271 8.054 4.411", "Al -4.767 5.944 4.431", "Ru -9.262 8.046 4.435", "Al -7.750 5.933 4.447", "Ru -3.269 3.854 4.451", "Ru 2.692 3.844 4.459", "Al -7.752 10.150 4.461", "Ru -0.288 3.861 4.480", "Al -1.782 5.963 4.502", "Al -1.776 1.747 4.512", "Al 1.192 1.740 4.538", "Al -7.750 8.046 6.487", "Al -4.769 8.042 6.526", "Al -4.768 3.826 6.548", "Al -10.724 8.071 6.552", "Ru -6.265 5.929 6.552", "Ru -6.258 10.155 6.564", "Al 1.202 3.855 6.567", "Ru -9.219 10.177 6.581", "Ru -3.285 5.938 6.588", "Al -1.788 3.854 6.603", "Ru -0.298 1.752 6.620", "Ru -0.287 5.961 6.625", "Ru -6.318 8.046 8.622", "Ru -9.186 8.054 8.627", "Al -4.839 5.920 8.646", "Al 1.268 1.751 8.663", "Ru 2.695 3.879 8.669", "Ru -3.280 8.005 8.669", "Al -7.761 5.903 8.673", "Al -7.730 10.201 8.688", "Ru -0.264 3.871 8.724", "Ru -3.303 3.834 8.741", "Al -1.796 5.918 8.748", "Al -1.763 1.777 8.763", "Al -4.844 8.014 10.512", "Al -10.686 8.101 10.528", "Al -7.741 8.059 10.741", "Al -1.767 3.862 10.742", "Al 1.335 3.997 10.768", "Al -4.888 3.651 10.786", "Ru -0.040 1.857 10.914", "Ru -3.556 5.840 10.928", "Ru -6.267 10.197 10.979", "Ru -6.384 5.863 10.989", "Ru -9.143 10.201 10.990", "Ru -0.227 5.946 11.042", "Ta -5.110 7.895 13.149", "Ta -10.247 8.253 13.151", "Ta -7.543 9.562 13.176", "Ta -7.786 6.587 13.181", "Ta -0.412 4.424 13.205", "Ta -2.685 6.224 13.207", "Ta 1.922 2.693 13.209", "Ta -0.803 1.468 13.210", "Ta -3.091 3.264 13.211", "Ta -5.356 4.972 13.222", "N -6.550 10.939 14.638", "N -6.834 8.014 14.638", "N -7.108 5.080 14.647", "N -9.256 9.668 14.648", "N 2.963 4.169 14.652", "N -4.415 6.340 14.655", "N 0.260 2.882 14.680", "N 0.556 5.870 14.684", "N -2.069 4.629 14.691", "N -4.735 3.390 14.710", "Ta -5.144 7.882 16.055", "Ta -10.243 8.265 16.063", "Ta -7.837 6.609 16.064", "Ta -7.548 9.546 16.069", "Ta -5.443 4.926 16.086", "Ta 1.980 2.775 16.087", "Ta -2.761 6.183 16.094", "Ta -0.707 1.501 16.098", "Ta -0.400 4.461 16.100", "Ta -3.071 3.216 16.101", "N -7.142 5.062 17.504", "N -6.838 8.018 17.505", "N -6.553 10.956 17.510", "N -4.457 6.329 17.515", "N -9.237 9.676 17.521", "N -1.779 7.579 17.531", "N 2.985 4.185 17.533", "N -2.084 4.613 17.538", "N 0.294 2.910 17.541", "N 0.597 5.867 17.543", "Ta -7.831 6.616 18.939", "Ta -5.145 7.881 18.942", "Ta -5.451 4.919 18.954", "Ta -10.229 8.283 18.964", "Ta -2.780 6.162 18.966", "Ta -7.535 9.562 18.967", "Ta 1.991 2.781 18.976", "Ta -3.089 3.194 18.977", "Ta -0.406 4.459 18.982", "Ta -0.701 1.505 18.996", "N -7.121 5.087 20.329", "N -4.454 6.329 20.361", "N -6.803 8.029 20.374", "N -1.829 7.568 20.380", "N -9.497 6.762 20.380", "N -2.124 4.574 20.388", "N -9.223 9.690 20.395", "N 2.993 4.179 20.408", "N 0.288 2.910 20.411", "N 0.577 5.854 20.417", "Ta -7.744 6.663 21.811", "Ta -5.074 7.925 21.828", "Ta -5.480 4.962 21.841", "Ta -10.173 8.265 21.854", "Ta -0.463 4.375 21.855", "Ta -2.798 6.119 21.855", "Ta -3.192 3.158 21.860", "Ta 2.005 2.802 21.868", "Ta -7.499 9.578 21.879", "Ta -0.699 1.495 21.908", "Ru -2.602 7.623 24.012"]}, "run_times": ["search for the interface's forms with the learned potentials PET-MAD-XS and PET-MAD, 3 runs (236 atoms): 925 to 1,594 s each on 16 vCPUs (AMD EPYC, Intel Xeon).", "r²SCAN relaxation of a bulk crystal, in our DFT code, 2 runs (2 atoms): 8 to 16 s each on 8 vCPUs (AMD EPYC).", "r²SCAN relaxation, in our DFT code, 7 runs (234 to 284 atoms): 15 to 55 s each on one H200.", "anneals by molecular dynamics, and relaxations with a learned potential, and not DFT (236 atoms): 522 s on one shared H100.", "search for the second interface's translation with the learned potential PET-MAD (284 atoms): 143 s on 8 vCPUs (AMD EPYC).", "r²SCAN single point, in our DFT code, 3 runs (284 atoms): 123 to 480 s each on one H200.", "r²SCAN+rVV10 relaxation of a bulk crystal, in our DFT code (2 atoms): 8 s on 8 vCPUs (AMD EPYC).", "r²SCAN+rVV10 single point, in our DFT code (284 atoms): 101 s on one H100.", "PBEsol relaxation of a bulk crystal, in our DFT code (2 atoms): 9 s on 8 vCPUs (AMD EPYC).", "PBEsol single point, in our DFT code, 3 runs (284 atoms): 61 to 77 s each on one H200.", "RPBE relaxation of a bulk crystal, in our DFT code (2 atoms): 8 s on 8 vCPUs (AMD EPYC).", "RPBE single point, in our DFT code, 3 runs (284 atoms): 60 to 84 s each on one H200.", "r²SCAN relaxation, in our DFT code, in which at least one calculation stopped for want of memory, 2 runs: 288 to 351 s each on 16 vCPUs (AMD EPYC).", "r²SCAN relaxation, in our DFT code, 2 runs (284 atoms): 473 to 597 s each on 32 vCPUs (AMD EPYC).", "r²SCAN+rVV10 single point, in our DFT code, 2 runs (284 atoms): 327 to 699 s each on one H200."]}